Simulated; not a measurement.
{"property": "cleavage with guests", "host": "Mo", "host_structure": "bcc", "plane": "(1 0 0)", "guest": "Se on Mo sites", "coverage": "2.52 per nm², which is 1 in 4 of the plane's own cells", "series": ["The cleavage of bcc Mo on (1 0 0), with guests on Mo sites, 1 in 4 cells", "The cleavage of bcc Mo on (1 0 0), with Se on Mo sites"], "definition": "The guests lie in an ordered sheet at the cut. The work of separation is the energy to part the crystal at a cut, per unit area, and so is the sum of the two new faces' energies. The rigid one moves the two sides apart with no atom relaxed, and the traction is its slope with the opening. The relaxed work's change for each guest is the guest's energy on the new face less that in the crystal, which is the segregation energy in Rice and Wang's theory of embrittlement. A negative one weakens the crystal. The number of guests is fixed, as in a fast fracture, and every cell is neutral. The relaxed work takes them from their lowest form in the crystal to their lowest on a face, and the rigid one parts the crystal as it has relaxed around them. The rigid values are those of one cut. The cut one layer further along, or one that leaves the guests on the other half, can be weaker. Other defects of the same atoms in the crystal, such as an interstitial guest beside a vacancy, weren't searched, and may be lower. The z axis is the plane's normal, so a slab's upper face is (1 0 0).", "method": "r²SCAN in VASP 6.6.1 (a patched build), on 40 sites that are 15.8 Å thick, in a cell of 6.30 × 6.30 Å, with about 12.5 Å of vacuum once they're apart. The learned potential PET-MAD ranked the plane's cuts, of which r²SCAN's lowest was taken, and searched the clean faces for a reconstruction in this cell. It then relaxed the guest from the faces' outermost Mo sites, and from each sort of Mo site in the crystal, in 22 relaxations. r²SCAN relaxed the lowest forms, and every value and structure here is DFT's. In the crystal the plane's lattice and the cell's lean were held, and its height relaxed on the coarser mesh, so the traction at no opening isn't quite zero. The guest was given no moment of its own in its relaxations. In the guest's relaxations, the host's own atoms were given moments only on a face whose clean form has some. Proposed forms in which a layer peels off, or a whole dense plane of a clean face slides onto other sites, were left out, since in a metastable crystal they begin another phase. The slab's middle, with 8 of its atoms, was held as in the crystal. The rest was relaxed on 18 k-points, and the energy is on 49 k-points, with Methfessel–Paxton smearing of 0.16 eV and, where its faces differ, a dipole correction. A relaxation had that only if the slab has a gap and its two vacuum levels differ by over 1 eV. The closed cell has the same points in the plane, and its cut was opened by lengthening its third vector, with fewer points along that as it opens, which can move the curve's tail by up to 3% of the work. All values are from plane waves to 600 eV and the PAW datasets Mo_sv_GW and Se_GW. Stresses were corrected for the basis's Pulay stress. Moments, parallel on each face, were tried on any d elements among the atoms that lose bonds. A magnetic state is given if it's over 4 meV lower, so where moments are just setting in, a traction can be too high by a few per cent of the peak. PBEsol, RPBE and r²SCAN+rVV10 repeated the key energies, and the traction at r²SCAN's peak, as single points on its structures, strained to their own lattices, but for r²SCAN+rVV10, which is on r²SCAN's. The other functionals had the starting moments of r²SCAN's magnetic states, and tried no others. Bader's charges are from critic2. Neighbours are listed out to 3.33 Å, or to 1.22 times the nearest one's distance if that is more, and gaps are those on the k-mesh. There is no spin–orbit coupling, zero-point motion or temperature.", "known_errors": "On the cases calculated so far, the main method missed its check against published measurements, most of them taken from abstracts or at second hand: against solutes' measured enthalpies of segregation to elements' surfaces, the sign was right in 63 of 69. The size was off by 85% (0.33 eV) at the median of 30, and typically 1.7 times the measured one, and the order was right in 87% of the pairs whose measurements differ by over 30%. In a few tests, a finer k-mesh, a thicker slab or single points in a second code, our DFT code, moved a guest's change in the relaxed work by about 0.01 eV, or under 1% of its cell's work. A harder search of 9 random cases moved none by over 0.01 eV. Those forms are included, but a face, or a guest on a site, may have a lower one too. The changes in the rigid work and the traction depend far more on the guest's form, and on how it lies to the cut: with N in AlN, two equally low forms give the first as 0.0 and −1.0 eV. ", "doubts": ["Some of these results are doubtful; see the notes after them."], "change_in_the_relaxed_work_eV_per_guest": {"r2SCAN": -3.23, "PBEsol": -2.86, "RPBE": -2.92, "r2SCAN+rVV10": -3.25}, "agreement_on_that_change": "The methods agree on the sign. They span 0.39 eV, or 13% of their mean size.", "change_in_the_relaxed_work_percent": {"r2SCAN": -19.1, "PBEsol": -16.5, "RPBE": -19.5, "r2SCAN+rVV10": -17.5}, "change_in_the_rigid_work_eV_per_guest": {"r2SCAN": -3.38, "PBEsol": -2.94, "RPBE": -3.04, "r2SCAN+rVV10": -3.4}, "change_in_the_peak_traction_percent": {"r2SCAN": -17.1, "PBEsol": -13.5, "RPBE": -15.9, "r2SCAN+rVV10": -16.4}, "agreement_on_the_traction's_change": "The methods agree on the sign. They span 3.6 percentage points, or 23% of their mean size.", "relaxed_work_of_separation_J_per_m2": {"with_guests": {"r2SCAN": 5.5, "PBEsol": 5.91, "RPBE": 4.8, "r2SCAN+rVV10": 6.17}, "clean": {"r2SCAN": 6.81, "PBEsol": 7.08, "RPBE": 5.96, "r2SCAN+rVV10": 7.48}}, "peak_traction_GPa": {"with_guests": {"r2SCAN": 35.5, "PBEsol": 36.5, "RPBE": 31.3, "r2SCAN+rVV10": 37.3}, "clean": {"r2SCAN": 42.9, "PBEsol": 42.2, "RPBE": 37.1, "r2SCAN+rVV10": 44.6}}, "cut": {"bonds_broken_in_the_cell": "16 Mo–Mo of 2.73 Å, 8 Mo–Mo of 3.15 Å", "outermost_atoms": "4 Mo on both faces", "gap_between_its_atomic_planes_ang": 1.58}, "perfect_crystal_r2SCAN": {"space_group": "Im-3m (229)", "conventional_cell_to_which_the_indices_refer": {"a_ang": 3.151}, "atoms": [{"element": "Mo", "neighbours_ang": "8 Mo at 2.729, 6 Mo at 3.151", "bader_charge_e": 0.0}]}, "guest_in_the_crystal_r2SCAN": {"distance_from_the_cut's_middle_ang": 0.79, "neighbours_ang": "8 Mo at 2.742, 4 Mo at 3.151, 2 Mo at 3.178", "bader_charge_e": -0.82, "expansion_along_the_normal_on_the_coarser_mesh_ang": 0.01, "that_on_the_finer_mesh_estimated_from_its_remaining_stress_ang": -0.03, "starts_on_the_coarser_mesh": [{"start": "one of the search's", "ended": "as the one given"}], "structure": {"cell_ang": [[6.303, 0.0, 0.0], [0.0, 6.303, 0.0], [0.0, 0.0, 15.768]], "atoms_ang": ["Mo 1.569 -1.569 0.796", "Mo 3.151 -3.151 2.390", "Mo 4.728 -4.728 3.945", "Mo 6.303 -6.303 5.496", "Mo 7.879 -7.879 7.095", "Mo 9.454 -9.454 8.684", "Mo 11.031 -11.031 10.246", "Mo 12.606 -12.606 11.846", "Mo 14.174 -14.174 13.395", "Mo 1.569 1.569 0.796", "Mo 3.151 0.000 2.363", "Mo 4.728 -1.574 3.945", "Mo 6.303 -3.151 5.521", "Mo 7.879 -4.727 7.095", "Mo 9.454 -6.303 8.670", "Mo 11.031 -7.877 10.246", "Mo 12.606 -9.454 11.827", "Mo 14.174 -11.037 13.395", "Mo 15.757 -12.606 14.979", "Mo 4.734 -1.569 0.796", "Mo 6.303 -3.151 2.363", "Mo 7.877 -4.728 3.945", "Mo 9.454 -6.303 5.521", "Mo 11.030 -7.879 7.095", "Mo 12.606 -9.454 8.670", "Mo 14.180 -11.031 10.246", "Mo 15.757 -12.606 11.827", "Mo 17.340 -14.174 13.395", "Mo 18.908 -15.757 14.979", "Mo 4.734 1.569 0.796", "Mo 6.303 0.000 2.345", "Mo 7.877 -1.574 3.945", "Mo 9.454 -3.151 5.507", "Mo 11.030 -4.727 7.095", "Mo 12.606 -6.303 8.695", "Mo 14.180 -7.877 10.246", "Mo 15.757 -9.454 11.801", "Mo 17.340 -11.037 13.395", "Mo 18.908 -12.606 14.979", "Se 15.757 -15.757 14.979"]}}, "guest_on_a_face_r2SCAN": {"face": "upper", "height_over_the_host's_outermost_atom_ang": 0.17, "neighbours_ang": "4 Mo at 2.715, 1 Mo at 3.107, 4 Mo at 3.156", "bader_charge_e": -0.81, "work_function_eV": {"upper_face": 3.39, "lower_face": 3.97}, "starts_on_the_coarser_mesh": [{"start": "one of the search's", "ended": "as the one given"}], "structure": {"cell_ang": [[6.303, 0.0, 0.0], [0.0, 6.303, 0.0], [0.0, 0.0, 26.7]], "atoms_ang": ["Mo 1.749 -1.398 6.360", "Mo 3.143 -3.160 7.794", "Mo 4.730 -4.724 9.409", "Mo 6.301 -6.305 10.955", "Mo 7.879 -7.879 12.553", "Mo 9.454 -9.454 14.128", "Mo 11.028 -11.028 15.721", "Mo 12.606 -12.606 17.219", "Mo 14.160 -14.156 18.908", "Mo 1.401 1.401 6.358", "Mo 3.160 0.009 7.793", "Mo 4.725 -1.578 9.411", "Mo 6.302 -3.152 10.956", "Mo 7.879 -4.727 12.553", "Mo 9.454 -6.303 14.128", "Mo 11.030 -7.878 15.723", "Mo 12.607 -9.453 17.239", "Mo 14.160 -11.051 18.909", "Mo 15.751 -12.607 20.242", "Mo 4.556 -1.747 6.363", "Mo 6.312 -3.143 7.793", "Mo 7.878 -4.728 9.409", "Mo 9.453 -6.304 10.956", "Mo 11.030 -7.879 12.553", "Mo 12.606 -9.454 14.128", "Mo 14.186 -11.026 15.723", "Mo 15.759 -12.604 17.239", "Mo 17.358 -14.156 18.911", "Mo 18.907 -15.763 20.242", "Mo 4.905 1.749 6.360", "Mo 6.295 -0.008 7.792", "Mo 7.882 -1.573 9.409", "Mo 9.452 -3.153 10.955", "Mo 11.030 -4.727 12.553", "Mo 12.606 -6.303 14.128", "Mo 14.184 -7.880 15.721", "Mo 15.757 -9.454 17.305", "Mo 17.358 -11.051 18.908", "Mo 18.905 -12.609 20.241", "Se 15.760 -15.754 20.411"]}}, "clean_slab_r2SCAN": {"work_function_eV": 3.97, "largest_move_from_the_crystal's_sites_ang": 0.27, "gain_over_the_plane's_own_cell_by_reconstructing_J_per_m2": 0.15}, "rigid_opening_with_guests_r2SCAN": {"columns": ["opening_ang", "energy_J_per_m2", "traction_GPa", "largest_moment_muB"], "rows": ["0 | 0.0 | 0.86 | –", "0.25 | 0.417 | 27.5 | –", "0.45 | 1.052 | 34.6 | –", "0.58 | 1.509 | 35.5 | –", "0.65 | 1.757 | 35.3 | –", "0.9 | 2.603 | 32.0 | –", "1.4 | 3.97 | 22.6 | –", "2.2 | 5.226 | 10.3 | 0.69", "apart | 6.21 | – | 0.7"]}, "rigid_opening_clean_r2SCAN": {"columns": ["opening_ang", "energy_J_per_m2", "traction_GPa", "largest_moment_muB"], "rows": ["0 | 0.0 | -0.46 | –", "0.25 | 0.418 | 31.0 | –", "0.45 | 1.153 | 40.9 | –", "0.65 | 2.0 | 42.9 | –", "0.9 | 3.052 | 40.6 | –", "1.4 | 4.792 | 29.3 | –", "2.2 | 6.391 | 12.4 | 0.62", "apart | 7.573 | – | 0.74"]}, "notes_on_the_results": {"doubts": ["From either of two starts, a single point for PBEsol's value kept under half the moments of the state that it repeats, so it may be another magnetic state's.", "From either of two starts, a single point for RPBE's value kept under half the moments of the state that it repeats, so it may be another magnetic state's.", "r²SCAN gave the host's atoms at the faces moments of up to 0.74 μB, though the crystal isn't a magnet. It tends to overstate metals' magnetism."]}, "run_times": ["r²SCAN relaxation of the crystal, in VASP (1 atoms): 178 s on 16 vCPUs (AMD EPYC).", "a search of cuts and their faces on the learned potential PET-MAD (10 atoms): 68 s on 16 vCPUs (Intel Xeon).", "r²SCAN relaxation of a slab, in VASP (10 atoms): 504 s on 16 vCPUs (AMD EPYC).", "r²SCAN trial of moments, in VASP (10 atoms): 2,384 s on 16 vCPUs (AMD EPYC).", "r²SCAN relaxation of a slab, from a shake, in VASP (10 atoms): 1,091 s on 16 vCPUs (AMD EPYC).", "a search of faces in a wider cell on the learned potential PET-MAD (40 atoms): 252 s on 16 vCPUs (Intel Xeon).", "r²SCAN relaxation of a slab, in VASP, 3 runs (40 atoms): 1,081 to 4,100 s each on 32 vCPUs (AMD EPYC).", "r²SCAN trial of moments, in VASP (40 atoms): 6,161 s on 32 vCPUs (AMD EPYC).", "r²SCAN relaxation of a slab, from a shake, in VASP (40 atoms): 6,433 s on 32 vCPUs (AMD EPYC).", "a search of a guest's sites on the learned potential PET-MAD (40 atoms): 107 s on 16 vCPUs (AMD EPYC).", "r²SCAN single point of the closed cell, in VASP, 3 runs (40 atoms): 1,000 to 1,833 s each on 32 vCPUs (AMD EPYC).", "r²SCAN single point of a slab, in VASP, 4 runs (40 atoms): 3,921 to 17,436 s each on 32 vCPUs (AMD EPYC, Intel Xeon).", "r²SCAN single point of a partly opened cut, in VASP, 13 runs (40 atoms): 1,138 to 21,555 s each on 32 vCPUs (AMD EPYC, Intel Xeon).", "PBEsol relaxation of the crystal, in VASP (1 atoms): 78 s on 16 vCPUs (AMD EPYC).", "PBEsol single point of the closed cell, in VASP, 2 runs (40 atoms): 855 to 899 s each on 32 vCPUs (AMD EPYC, Intel Xeon).", "PBEsol single point of a slab, in VASP, 6 runs (40 atoms): 1,994 to 6,310 s each on 32 vCPUs (AMD EPYC, Intel Xeon).", "PBEsol single point of a partly opened cut, in VASP, 2 runs (40 atoms): 907 to 1,062 s each on 32 vCPUs (AMD EPYC, Intel Xeon).", "RPBE relaxation of the crystal, in VASP (1 atoms): 36 s on 16 vCPUs (AMD EPYC).", "RPBE single point of the closed cell, in VASP, 2 runs (40 atoms): 942 to 1,049 s each on 32 vCPUs (AMD EPYC, Intel Xeon).", "RPBE single point of a slab, in VASP, 6 runs (40 atoms): 1,734 to 5,161 s each on 32 vCPUs (AMD EPYC, Intel Xeon).", "RPBE single point of a partly opened cut, in VASP, 2 runs (40 atoms): 847 to 983 s each on 32 vCPUs (AMD EPYC).", "r²SCAN+rVV10 single point of the closed cell, in VASP, 2 runs (40 atoms): 949 to 1,224 s each on 32 vCPUs (AMD EPYC).", "r²SCAN+rVV10 single point of a slab, in VASP, 4 runs (40 atoms): 1,966 to 8,354 s each on 32 vCPUs (AMD EPYC, Intel Xeon).", "r²SCAN+rVV10 single point of a partly opened cut, in VASP, 2 runs (40 atoms): 980 to 1,623 s each on 32 vCPUs (AMD EPYC).", "r²SCAN relaxation of the crystal with its guest, in VASP (40 atoms): 1,951 s on 32 vCPUs (AMD EPYC)."]}